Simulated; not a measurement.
{"formula": "LiLu2OsO6", "space_group": "P2_1/c", "property": "magnetic ground state among collinear orders", "method": {"name": "r²SCAN", "program": "dft", "known_error": "On insulators without a U in our tests, it told rightly whether a magnet has a net moment or is an antiferromagnet in 124 of 135, missed measured ordered moments by 0.4 μB on average, and gave an order to 9 of 22 that really have none. Its competing phases and elements may have used any of our builds. Put on one zero, their energies agreed within 0.13 meV per atom in nine of ten, but about one magnetic run in fifty ended in another state."}, "notes": ["The moments are spins alone, and a site's is that within a sphere whose radius is about 0.4 of its atom's shortest bond. That holds only a third to three quarters of a 4d or 5d ion's spin.", "A label such as O1 counts that element's sites, in the structure's order.", "The values with spin–orbit coupling rest on a further run, with no atom moved and the spins started along c. All the others leave it out.", "With spin–orbit coupling a gap in r²SCAN is usually too narrow, so it needn't be nearer the real one than the gap without.", "The magnetic orders were compared without spin–orbit coupling, which is strong on Os, and can change which is lowest."], "caution": "Some of these results are doubtful; see the notes after them.", "values": {"magnetic_order": "antiferromagnetic", "kind_of_order_is_decided_in_this_method": true, "net_moment_μB_per_formula_unit": 0.0, "site_moments_μB": {"Os": [1.35, -1.35], "O1": [0.13, -0.13], "O2": [0.11, -0.11], "O3": [0.11, -0.11]}, "with_spin_orbit": {"sizes_of_spin_moments_μB": {"Os": 1.3}}, "without_it_on_the_same_k_points": {"sizes_of_spin_moments_μB": {"Os": 1.35}}, "list_of_orders": [{"order": "the ground state's order (spins opposed in all of the Os–Os pairs at 5.20 Å, half at 5.33 Å and all at 5.58 Å)", "energy_meV_per_magnetic_atom": -22}, {"order": "spins opposed in none of the Os–Os pairs at 5.20 Å, all at 5.33 Å and none at 5.58 Å", "energy_meV_per_magnetic_atom": -21}, {"order": "spins opposed in none of the Os–Os pairs at 5.20 Å, half at 5.33 Å and all at 5.58 Å", "energy_meV_per_magnetic_atom": -19.5}, {"order": "spins opposed in all of the Os–Os pairs at 5.20 Å, all at 5.33 Å and none at 5.58 Å", "energy_meV_per_magnetic_atom": -14.0}, {"order": "parallel spins", "energy_meV_per_magnetic_atom": 0}]}, "structure": {"cell": {"a": 5.198, "b": 5.581, "c": 9.09, "beta": 123.21}, "sites": [["Li", "2a", 0, 0, 0], ["Lu", "4e", 0.2177, 0.0773, 0.7449], ["Os", "2d", 0.5, 0, 0.5], ["O", "4e", 0.135, 0.1845, 0.4416], ["O", "4e", 0.252, 0.7047, 0.4275], ["O", "4e", 0.3919, 0.0535, 0.2591]], "relaxed_in": "r²SCAN", "starting_structure": "a guess, made by putting other elements into another crystal's structure, and relaxing or resizing it with learned potentials"}, "ground_state": {"method": "r²SCAN", "program": "dft", "energy_above_hull_meV_per_atom": 0}, "notes_on_the_results": {"notes": ["By their coarse meshes of k-points, the list's energies can be several meV off.", "Spins are opposed in all of the Os–Os pairs at 5.20 Å and in half at 5.33 Å. The spins form alternating (1 1 −1) layers, 3.8 Å apart.", "This is the lowest state found from nine collinear starts. The list's distances and energies, per Os, are from rougher runs with fewer k-points, on the structure relaxed from parallel spins. With the two compared states relaxed and with the full k-points, this state lies 22 meV per Os below parallel spins. The list leaves out further states, from −13.8 up.", "The ground state's band edges weren't searched for again with spin–orbit coupling, so its gap with that may be too wide.", "Without a U, the gap in r²SCAN of a compound with moments on an open d shell can be several times too narrow."]}}